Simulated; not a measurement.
{"series": "Local modes of Ge_C–O_C in diamond, by charge", "what_changes": "the charge", "about": "These values are gathered from the members' own records, and the series may have further members that aren't given here. A pair of members is compared in the methods that have both. The methods disagree on it if two put it in opposite orders, each by more than any stated margin, and it's otherwise too close to tell if one is within that margin. Signs are counted likewise. A percentage is null where the mean size is within the margin. Agreement between methods doesn't show that they're right.", "quantities": [{"quantity": "the harmonic wavenumber of the highest local vibrational mode of the defect's light atoms and their neighbours, in cm⁻¹", "methods_and_checks": ["Plane-wave PAW DFT in VASP, by finite displacements, in cells of 64 to 224 sites. Each method relaxes the defect itself, on one fixed lattice. A mode counts as local only outside the host's phonon bands, so a defect with none may still vibrate faster than one whose mode lies in a gap between them. Another method's value is for the mode that is highest in r²SCAN, though it may not be that method's own highest. It's r²SCAN's value times their ratio, which may be from a smaller cell or fewer k-points. A small v is a vacancy. For modes of heavier atoms, r²SCAN passed a check against 45 measured lines in semiconductors, with none in an oxide. It found no mode for one. Its harmonic values of the rest were 2.0% off on average and 9% at worst, and its changes between defects in one host were 8% off, with the right sign in 269 of the 270 that were over 3%. HSE06 was about 2% off, and PBEsol and RPBE 3 to 4% too low."], "members": [{"member": "-2", "note": "In r²SCAN it lies 29% above the host's phonon bands. The light atom with the largest share is O (53%), which is nearest to C at 1.28 Å and C at 1.30 Å. Its name may not fit its structure.", "r²SCAN": 1735.0, "HSE06": 1775.0, "PBEsol": 1713.0, "RPBE": 1706.0}, {"member": "-1", "note": "In r²SCAN it lies 9% above the host's phonon bands. The light atom with the largest share is O (38%), which is nearest to C at 1.30 Å and Ge at 1.70 Å. With a lower form at another charge, this charge is never the lowest in HSE06, at any Fermi level in the gap.", "r²SCAN": 1464.0, "HSE06": 1501.0, "RPBE": 1418.0}, {"member": "0", "note": "In r²SCAN no such mode was found."}], "agreement": {"margin": 10.0, "all methods": {"on_each_member's_sign": {"agree": 2, "disagree": 0}, "on_each_pair's_order": {"agree": 1, "disagree": 0}}, "HSE06 against r²SCAN": {"on_each_member's_sign": {"agree": 2, "disagree": 0}, "on_each_pair's_order": {"agree": 1, "disagree": 0}, "mean_difference": 38.5, "mean_absolute_difference_as_percent_of_the_mean_size": 2.4, "mean_absolute_difference_in_changes_between_members_as_percent_of_their_mean_size": 1.1}, "RPBE against r²SCAN": {"on_each_member's_sign": {"agree": 2, "disagree": 0}, "on_each_pair's_order": {"agree": 1, "disagree": 0}, "mean_difference": -37.5, "mean_absolute_difference_as_percent_of_the_mean_size": 2.3, "mean_absolute_difference_in_changes_between_members_as_percent_of_their_mean_size": 6.3}}}]}